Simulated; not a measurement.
{"formula": "RhPd3Sn4", "space_group": "Pm", "property": "plasma frequency and Fermi velocity", "method": {"name": "r²SCAN", "program": "The DFT code and BoltzTraP2 26.3.1", "known_error": "In our tests on 28 metals, its plasma frequencies missed the measured ones by 13% in the median and were mostly too high, most of all in the magnets Fe and FeSn, at 1.7 and 2.6 times the measured."}, "notes": ["BoltzTraP2 interpolated the bands from 954 irreducible k-points. The sums over the Fermi surface are at 300 K, without spin–orbit coupling. The plasma frequency is Drude's, unscreened. All electrons are taken to have one mean free path λ, which isn't calculated. Correlations that make electrons heavier are left out."], "values": {"plasma_frequency_eV": 4.37, "rms_fermi_velocity_1e5_m_per_s": 7.39, "resistivity_times_mean_free_path_1e-16_ohm_m2": 19.9, "lowest_plasma_frequency_eV": 3.46, "highest_plasma_frequency_eV": 5.0, "resistivity_times_mean_free_path_along_best_axis_1e-16_ohm_m2": 16.4, "resistivity_times_mean_free_path_along_worst_axis_1e-16_ohm_m2": 28.3}, "structure": {"cell": {"a": 6.115, "b": 3.832, "c": 6.537, "beta": 90.09}, "sites": [["Rh", "1a", 0, 0, 0], ["Pd", "1a", 0.4963, 0, 0.1167], ["Pd", "1b", 0.0137, 0.5, 0.6149], ["Pd", "1b", 0.5125, 0.5, 0.5003], ["Sn", "1a", 0.3115, 0, 0.7253], ["Sn", "1a", 0.8169, 0, 0.3884], ["Sn", "1b", 0.1936, 0.5, 0.2172], ["Sn", "1b", 0.7081, 0.5, 0.8991]], "relaxed_in": "r²SCAN", "starting_structure": "a guess, made by putting other elements into another crystal's structure, and relaxing or resizing it with learned potentials"}, "ground_state": {"method": "r²SCAN", "program": "dft", "energy_above_hull_meV_per_atom": 0, "magnetic_order": "none"}, "notes_on_the_results": {"notes": ["The plasma frequency is 5.00 eV along b, 4.50 at 2° from the normal to the bc plane and 3.46 at 2° from c, with a root mean square of 4.37. On their own k-mesh, these sums have 0.26 states per eV and atom at the Fermi level.", "The resistivity times λ is 16.4 × 10⁻¹⁶ Ω m² along b, 18.4 at 3° from the normal to the bc plane and 28.3 at 3° from c, with a harmonic mean of 19.9."]}, "run_times": {"this_property": ["r²SCAN single point with band energies, 5 runs (8 atoms, 288 k-points): from 15 s (bands at 144 k-points) to 27 s (bands at 954 k-points) on 16 vCPUs (AMD EPYC), summing to 1.7 min.", "BoltzTraP2, band interpolation and Boltzmann transport, 3 runs (8 atoms, 6 bands): from 16 s (144 irreducible k-points) to 19 s (954 irreducible k-points) on 4 vCPUs (AMD EPYC), summing to 51 s.", "Together these used 31 vCPU-minutes."]}}